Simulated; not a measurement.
{"property": "local vibrational modes of a defect", "host": "bixbyite Sc₂O₃", "formula": "Sc2O3", "defect": "N on a site of O paired with a vacancy of Sc", "symbol": "N_O–v_Sc", "charge": "0", "space_group_of_the_host": "Ia-3", "series": ["Local modes of N on a site of O paired with another defect, in bixbyite Sc₂O₃", "Local modes of N_O–v_Sc in bixbyite Sc₂O₃, by charge", "Local modes of N_O–v_Sc(0) across hosts"], "method": "Every value is calculated by DFT, and not measured, in the plane-wave PAW program VASP 6.6.1, and is in the meta-GGA r²SCAN unless it's under another method's name. The cell has 80 sites, on the lattice of r²SCAN in our DFT code, with one mean-value k-point, a cutoff of 500 eV and the PAW files N_GW_new, O_GW_new and Sc_sv_GW. Each run began with a rough one in PBEsol. The form and spin that it starts from were the lowest at this charge in HSE06, in a search of many sites, shapes and spins in our DFT code, on an earlier build, in which this charge is stable for some Fermi levels. That leaves out states whose carrier spreads into the host's bands. Such a search misses a lower form in about 4% of cases. r²SCAN relaxed that start, and moved the light atom (N#1) by ±0.02 Å along three axes. The other force constants began as the perfect supercell's in r²SCAN, with guessed springs for new bonds. Those that a local mode needs were then calculated, by further moves along it, until at least 95% of it lay along calculated moves. That analysis is by our own code. To compare methods, the screened hybrid HSE06 and the GGAs PBEsol and RPBE were each set to relax the defect in that cell, and to move it there along the highest of those modes, up to three (only the highest of a degenerate set), allowing for a small change in their shape. All keep that one lattice. Each method's own would change its values. There is no dispersion term, spin–orbit coupling, temperature or zero-point expansion of the lattice.", "lab_check": "For modes of heavier atoms, r²SCAN passed a check against 45 measured lines in semiconductors, with none in an oxide. It found no mode for one. Its harmonic values of the rest were 2.0% off on average and 9% at worst, and its changes between defects in one host were 8% off, with the right sign in 269 of the 270 that were over 3%. HSE06 was about 2% off, and PBEsol and RPBE 3 to 4% too low. Over both H and heavier atoms, 45 isotope shifts were 4.6% off. Most of the measured lines were read in abstracts, reviews and tables, and no mode in a gap of the host's bands was among them.", "known_error": "In 95 defects in oxides, nitrides and other crystals with wide gaps, a cell of about twice this size changed local modes by 0.5% on average and 2.6% at most, but for one that relaxed otherwise. A 2×2×2 k-mesh changed those of about 120 defects by 0.2% on average and 3% at most. Harder PAW files at 950 eV changed 115 defects' modes by 0.5% on average and 7% at most. Moving every atom changed three defects' by at most 0.2%. A mode near a band's edge can count as local in one cell and not in another, and one can be missed if it's weakly localised, above all in a gap, or if it lies mostly on a displaced neighbour. Under 1,000 cm⁻¹ HSE06's values, which come from its forces, are now and then rough. ", "definitions": "A local mode here lies outside the perfect crystal's phonon bands (over 1% above their top, or in a gap and 2.5% clear of them), and has at least 30% of its kinetic energy on the light atoms and their neighbours. The defect's other atoms may have modes of their own, which are given apart, and only where they were calculated and lie over 2% above the bands. The point group is that of the atoms within about 3 Å of the defect, to 0.05 Å. Modes that it makes degenerate are given as one, at their mean, since the cell's shape and its k-points can split them, and can lower the point group too. Wavenumbers are harmonic unless they're called anharmonic, and are for each element's commonest isotope. Whether a mode shows in infrared absorption or Raman scattering isn't calculated. A light atom's force constants and own wavenumbers are with every other atom held, along its three principal axes, and aren't lines of a spectrum. Its quartiles are those of the wavenumbers among which its kinetic energy along that axis is shared once all atoms move. Inside the host's bands these are rough, since they rest mostly on the perfect crystal's force constants, and are no sharp lines. A small v is a vacancy.", "structure_in_r²SCAN": {"shape": "One N lies 0.89 Å from a 4-fold site of O, with 1 O at 1.26 Å and 2 Sc at 2.54 to 2.60 Å. A 6-fold site of Sc is empty, 1.67 Å from the N. Of the host's other atoms, these have drawn apart: Sc–O from 2.16 to 2.91 Å.", "point_group": "C1", "atoms_Å": {"N#1": "0.000 0.000 0.000", "O#2": "-0.818 -0.955 0.016", "Sc#3": "-0.429 2.141 1.300", "Sc#4": "2.227 -0.135 1.331"}, "largest_force_left_eV/Å": 0.007}, "electrons_in_r²SCAN": {"net_spin_μB": 2, "moments_in_the_atoms'_spheres_μB": {"N#1": 0.97, "O#2": 0.45}, "least_gap_within_one_spin_at_the_k_point_eV": 2.71, "energies_of_other_net_spins_above_it_unrelaxed_eV": {"0 μB, with every electron paired (opposed spins weren't tried, and may lie lower)": 0.96, "4 μB": 4.56}}, "top_of_the_host's_phonon_bands_in_r²SCAN": "703 cm⁻¹, from the force constants of a perfect cell of 160 sites. Those lack the long-range field of the longest longitudinal optical waves, which may lie higher, or in a gap. Without that field a gap among the optical bands can also close, and a mode in it then isn't listed.", "local_modes": [{"r²SCAN_wavenumber_cm⁻¹": 1436, "degeneracy": 1, "lies": "104% above the host's phonon bands", "motion": "It mainly stretches O#2–N#1.", "shares_of_its_kinetic_energy": {"N#1": 0.55, "O#2": 0.45}, "moves_for_a_longest_of_1": {"N#1": "0.65 0.76 0.01", "O#2": "-0.55 -0.64 0.01"}, "changes_of_bonds_with_those_moves": {"N#1–O#2": 1.85, "N#1–Sc#3": -0.54, "N#1–Sc#4": -0.53}, "direction_of_N#1's_move": "5° from a ⟨110⟩ direction", "isotopes_in_r²SCAN": [{"change": "¹⁵N in place of ¹⁴N at N#1", "wavenumber_cm⁻¹": 1410, "shift_cm⁻¹": -26.5}, {"change": "¹⁸O in place of ¹⁶O at O#2", "wavenumber_cm⁻¹": 1400, "shift_cm⁻¹": -36.3}], "by_method_cm⁻¹": {"r²SCAN": 1436, "HSE06": 1527, "PBEsol": 1456, "RPBE": 1425}, "methods'_range_as_%_of_their_mean": 7.0}], "light_atoms_in_r²SCAN": [{"atom": "N#1", "neighbours_Å": {"O#2": 1.257, "Sc#3": 2.541, "Sc#4": 2.598}, "principal_axes": [{"axis": "-0.65 -0.76 -0.01", "force_constant_eV/Å²": 59.0, "own_wavenumber_cm⁻¹": 1071, "quartiles_cm⁻¹": [150, 1440, 1440]}, {"axis": "0.01 -0.02 1.00", "force_constant_eV/Å²": 3.28, "own_wavenumber_cm⁻¹": 252, "quartiles_cm⁻¹": [230, 240, 260]}, {"axis": "-0.76 0.65 0.02", "force_constant_eV/Å²": 2.01, "own_wavenumber_cm⁻¹": 197, "quartiles_cm⁻¹": [170, 190, 190]}]}], "bonds_by_method_Å": {"N#1–O#2": {"r²SCAN": 1.257, "HSE06": 1.245, "PBEsol": 1.251, "RPBE": 1.26}}, "host_crystal": {"primitive_cell_Å": ["4.9169 4.9169 4.9169", "4.9169 -4.9169 -4.9169", "-4.9169 4.9169 -4.9169"], "supercell_matrices": {"80 sites": [[1, 0, 1], [0, 1, 1], [-1, -1, 0]]}}, "run_times": ["r²SCAN relaxation, force constants and local modes, in VASP, in the small cell (79 atoms): 3,613 s on 16 vCPUs (AMD EPYC).", "HSE06 relaxation and displacements, in VASP, in the small cell (79 atoms): 4,856 s on 32 vCPUs (Intel Xeon).", "PBEsol relaxation and displacements, in VASP, in the small cell (79 atoms): 2,085 s on 16 vCPUs (AMD EPYC).", "RPBE relaxation and displacements, in VASP, in the small cell (79 atoms): 1,566 s on 16 vCPUs (AMD EPYC).", "r²SCAN single point at another spin, in VASP, in the small cell, 2 runs (79 atoms): 178 to 364 s each on 16 vCPUs (AMD EPYC)."]}